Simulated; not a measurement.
{"material": "amorphous Si₉₀Al₁₀ oxynitride with 35% N", "family": "silicate, aluminate and oxynitride glasses", "design": {"Al": 10, "Mg": 0, "Sr": 0, "La": 0, "Y": 0, "Sc": 0, "Ta": 0, "Ti": 0, "nitrogen": 35}, "nominal_atomic_percent": {"Si": 33.84, "Al": 3.76, "O": 40.56, "N": 21.84}, "method": "One small cell of this glass, which a learned potential quenched from the melt. r²SCAN in the DFT code relaxed the atoms without spin, in a cell whose volume the potential had set, and HSE06 was run on the result. A gap lies between a cell's highest filled and lowest empty levels at Γ, so tail and defect states count. The formation energy is from the elements' crystals and O₂ and N₂ molecules, with no correction. The quench is many orders of magnitude faster than any real melt's, and the glass has no hydrogen or pores, so a deposited film may be denser or lighter. This composition may crystallise, unmix or lose nitrogen when it is really melted.", "check_against_measurements": "None of these values has been checked against measurements.", "atoms_in_the_cell": {"Al": 3, "N": 17, "O": 33, "Si": 27}, "shows_crystalline_order": false, "formation_energy_ev_per_atom": -2.169, "r2scan_gap_ev": 3.626, "hse06_gap_ev": 4.571, "relaxation": {"converged": true, "steps": 16, "energy_change_ev": -0.159, "largest_force_left_ev_per_angstrom": 0.041}, "structure_from_the_learned_potential": {"cubic_cell_side_angstrom": 10.055, "positions_angstrom": {"Al": [[9.188, 1.865, 6.352], [5.367, 7.544, 1.756], [6.968, 1.942, 4.86]], "N": [[3.355, 8.252, 1.039], [1.529, 0.445, 1.905], [3.517, 1.711, 3.46], [2.596, 3.526, 1.494], [5.604, 3.207, 5.018], [6.419, 8.327, 3.13], [7.914, 4.142, 2.615], [3.916, 7.745, 8.11], [4.567, 5.262, 6.664], [7.349, 9.314, 8.494], [6.467, 5.933, 4.585], [3.232, 4.397, 4.195], [8.948, 6.639, 3.259], [8.684, 2.507, 4.745], [9.666, 3.386, 7.321], [6.269, 5.884, 1.827], [8.311, 9.882, 1.274]], "O": [[7.359, 1.286, 6.622], [9.104, 9.799, 3.49], [9.487, 2.073, 2.078], [6.212, 6.555, 8.34], [0.612, 3.796, 3.478], [7.709, 4.706, 9.943], [1.62, 5.934, 2.625], [0.453, 8.046, 5.131], [3.917, 5.522, 9.527], [3.989, 1.206, 0.821], [2.801, 9.072, 6.047], [2.166, 3.982, 6.633], [5.207, 8.037, 5.689], [9.193, 5.849, 8.176], [7.252, 4.495, 6.77], [5.035, 0.057, 7.202], [1.593, 4.403, 9.118], [2.564, 8.393, 3.57], [5.748, 8.295, 0.243], [9.909, 5.828, 0.778], [2.233, 9.562, 8.774], [6.696, 0.841, 3.552], [3.949, 3.083, 9.191], [1.574, 1.954, 8.456], [6.063, 1.542, 9.029], [5.843, 3.153, 0.984], [2.43, 6.526, 5.584], [8.236, 7.505, 9.832], [7.893, 7.99, 5.409], [0.218, 0.559, 6.835], [9.363, 5.72, 5.694], [0.647, 8.124, 1.749], [9.917, 9.937, 9.291]], "Si": [[6.432, 7.661, 4.718], [5.991, 4.744, 5.761], [7.42, 5.715, 3.148], [2.108, 8.839, 2.073], [4.99, 2.191, 10.04], [2.055, 8.016, 5.048], [4.234, 8.784, 6.73], [8.847, 4.817, 6.941], [2.984, 4.177, 9.933], [9.792, 0.482, 2.149], [9.17, 3.137, 3.289], [0.981, 0.466, 8.245], [3.238, 8.526, 9.461], [1.212, 3.438, 7.85], [0.211, 6.607, 2.156], [3.06, 5.058, 5.798], [9.204, 7.135, 4.91], [4.18, 2.981, 4.164], [8.516, 9.364, 9.77], [4.611, 6.143, 8.159], [6.702, 7.855, 9.122], [2.016, 4.38, 2.919], [7.51, 9.676, 2.871], [2.842, 1.712, 1.937], [6.853, 4.38, 1.255], [6.466, 0.561, 7.805], [8.792, 5.874, 9.708]]}}, "structure_relaxed_by_dft": {"cubic_cell_side_angstrom": 10.055, "positions_angstrom": {"Al": [[9.11, 1.896, 6.351], [5.724, 7.488, 1.882], [6.946, 1.951, 4.83]], "N": [[3.033, 8.244, 0.762], [1.527, 0.456, 1.912], [3.571, 1.686, 3.449], [2.603, 3.513, 1.515], [5.605, 3.215, 5.03], [6.587, 8.328, 3.241], [7.946, 4.086, 2.641], [3.901, 7.744, 8.028], [4.58, 5.26, 6.676], [7.246, 9.345, 8.554], [6.555, 5.912, 4.649], [3.233, 4.376, 4.201], [8.982, 6.562, 3.338], [8.647, 2.529, 4.757], [9.65, 3.376, 7.342], [6.353, 5.826, 1.907], [8.332, 9.894, 1.309]], "O": [[7.284, 1.293, 6.616], [9.133, 9.889, 3.535], [9.515, 2.074, 2.093], [6.158, 6.553, 8.436], [0.625, 3.793, 3.531], [7.695, 4.697, 9.952], [1.623, 5.918, 2.599], [0.561, 8.036, 5.02], [3.831, 5.536, 9.515], [4.002, 1.204, 0.827], [2.93, 9.102, 5.84], [2.134, 4.085, 6.662], [5.375, 8.064, 5.773], [9.185, 5.871, 8.211], [7.267, 4.513, 6.817], [4.964, 0.096, 7.221], [1.55, 4.333, 9.157], [2.667, 8.362, 3.408], [5.706, 8.284, 0.382], [9.848, 5.871, 0.805], [2.052, 9.461, 8.397], [6.682, 0.873, 3.51], [3.934, 3.1, 9.21], [1.573, 1.909, 8.335], [6.051, 1.598, 9.028], [5.835, 3.158, 1.016], [2.536, 6.561, 5.513], [8.157, 7.531, 9.845], [8.028, 7.971, 5.51], [0.059, 0.531, 6.757], [9.462, 5.712, 5.765], [0.551, 8.141, 1.864], [9.852, 10.016, 9.276]], "Si": [[6.584, 7.632, 4.811], [6.012, 4.729, 5.799], [7.494, 5.631, 3.218], [2.041, 8.84, 1.961], [4.979, 2.212, 0.006], [2.163, 8.015, 4.904], [4.265, 8.793, 6.675], [8.862, 4.823, 6.984], [2.951, 4.163, 9.956], [9.824, 0.497, 2.17], [9.204, 3.108, 3.311], [0.858, 0.474, 8.128], [2.969, 8.469, 9.239], [1.199, 3.43, 7.844], [0.196, 6.596, 2.193], [3.074, 5.067, 5.78], [9.304, 7.107, 4.953], [4.195, 2.975, 4.162], [8.472, 9.412, 9.787], [4.574, 6.139, 8.172], [6.609, 7.894, 9.196], [2.007, 4.367, 2.933], [7.575, 9.73, 2.919], [2.864, 1.705, 1.948], [6.906, 4.329, 1.286], [6.399, 0.598, 7.812], [8.736, 5.907, 9.728]]}}, "run_times": ["a learned potential's quench at 7 K/ps in LAMMPS, 4 melts to a run, 4 runs (399 atoms): 4,782 to 5,198 s each on 4 vCPUs (AMD EPYC).", "a learned potential's quench of 6 small cells in LAMMPS (80 atoms): 205 s on 4 vCPUs (AMD EPYC).", "r²SCAN relaxation, 6 runs (77 to 80 atoms): 11 to 76 s each on 16 vCPUs (AMD EPYC, Intel Xeon).", "r²SCAN single point, 6 runs (77 to 80 atoms): 7 to 11 s each on 16 vCPUs (Intel Xeon).", "HSE06 single point, 6 runs (77 to 80 atoms): 17 to 34 s each on 16 vCPUs (Intel Xeon)."]}